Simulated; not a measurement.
{"capacitor": "A film of polar (Pca2₁) Hf₀.₅Zr₀.₅O₂ (001), 8 cation planes thick, at the polar bulk's lattice, between Si-ended MoSi₂(001) electrodes, polarised upwards, with one O moved from the film's outermost layer into the electrode at the top face", "model": "It's a periodic stack at 0 K, which starts as one domain with abrupt, coherent interfaces, though the search may move their outermost anions. One slab of the electrode joins the film's top to the next image's bottom, which shorts the capacitor. The cell's area is 52.8 Å², each plane has 4 of the film's cations, and the electrodes are strained onto it. The alloy is one ordered arrangement, with the same composition in every layer, so its gap can differ from a random alloy's. Unless a change is named, the film starts stoichiometric, with each face ending in half of a plane of O, one for each outermost cation. Polarisation is counted from the cubic fluorite's, with every O kept between its two planes of cations.", "method": "Plane-wave PAW DFT in VASP 6.6.1 at 520 eV, with 4 irreducible k-points, Gaussian smearing of 0.15 eV and no spin. For each face the learned potential PET-MAD proposed structures, from a basin-hopping search of the registry and the outermost atoms' places, at one orientation of the electrode. Where it found several low ones, they were ranked by three DFT steps each, in a film of 6 cation planes whose middle was held as in the bulk. The whole stack's atoms and its third cell vector were then relaxed in r²SCAN+rVV10, with PET-MAD proposing the steps. Every other method is a single point on that structure. In that relaxed stack PET-MAD tried 12 anions to take and 24 places for the atom. After three DFT steps its best starts had 0.08 eV, 0.23 eV, 0.27 eV, 0.18 eV, 0.61 eV and 0.00 eV over the one that was relaxed in r²SCAN+rVV10, as a neutral cell. The defect repeats every 53 Å² (1.9×10¹⁴ cm⁻²), with its nearest image 7.3 Å away. A defect can trade electrons with the electrodes, and a charged one is then a sheet of charge, which can cost more than a dilute one would. No atom enters or leaves the cell. Where atoms took each other's sites, the defect is given where it ended. The emptied site is carried with the cation planes beside it. The bands' shifts are those of the electrostatic potential at the cations. A barrier is the distance from the Fermi level to the film's band edge, extrapolated to its outermost cations along the straight line of the electrostatic potential at its middle's atoms, whose slope is the field. In a polar (001) fluorite that line is fitted with a tail from each face, which falls to 31% a plane, so its field is the one that the middle would have without the faces' distortions. r²SCAN+rVV10's edges are those of a crystal that repeats the film's middle, on a Γ-centred mesh and without spin–orbit coupling. A layer's offset is null where it lacks a fifth or more of the bulk's anions. The outermost layer has the O on both sides of the outermost cations.", "known_errors": "Against measurements of which electrode takes more oxygen from Hf₀.₅Zr₀.₅O₂, three of four pairs are in the right order, which just misses our mark. TiN rightly comes before RuO₂, Mo and Pt, but W wrongly comes after Pt, by 0.3 eV (9%). Faces of nearly the same energy can have very different barriers, and the search can miss a lower one. Between HfO₂, Hf₀.₅Zr₀.₅O₂ and ZrO₂ on one electrode, beyond the usual shift between those films, 30% of the barriers differed by over 0.25 eV (14% of their mean), and the worst by 2.5 eV, which can reverse the change on switching. So such a difference may come from the face that was found, and not from the film or electrode.", "numerical_checks": "The relaxation took 5 DFT points, and left a largest force of 0.027 eV/Å. A single point with spin kept some moments, but changed the energy by under 0.005 eV a cell, which is too little to tell whether the stack is magnetic.", "the_film's_bulk": {"lattice": "stress-free", "atoms_in_its_cell": 12, "that_cell's_r²SCAN+rVV10_edges_A": [5.245, 5.035, 5.057], "angles_deg": [90.0, 90.0, 90.0], "gaps_eV": {"r²SCAN+rVV10": 4.59, "PBEsol": 4.03, "LDA": 3.97, "RPBE": 4.14, "TASK": 5.33, "HSE06": 5.75}, "the_polar_phase's_r²SCAN+rVV10_polarisation_across_the_film_uC_per_cm2": 54.7, "its_PBEsol_optical_permittivity": 5.22}, "the_electrodes": {"crystal": "tetragonal MoSi₂", "face": "Si-ended MoSi₂(001)", "r²SCAN+rVV10_bulk_a_b_c_A": [3.198, 3.198, 7.811], "principal_strains_to_fit_the_film_percent": [3.7, -0.4], "atomic_planes": 9, "atoms_in_its_first_plane": {"Si": 5}}, "energy_to_make_it_eV": {"r²SCAN+rVV10": 4.32, "PBEsol": 3.81, "LDA": 3.64, "RPBE": 4.1, "the_methods_agree_in_sign": "yes", "PBEsol_on_a_finer_k-mesh": 3.82}, "without_the_defect": {"outcome": "It stays polar, with 116% of the bulk's polarisation across its middle.", "r²SCAN+rVV10_barriers_at_the_bottom_and_top_eV": {"for_electrons": [1.44, 2.4], "for_holes": [3.18, 2.22]}, "r²SCAN+rVV10_upward_field_MV_per_cm": 5.5}, "r²SCAN+rVV10_surroundings": {"the_emptied_site": {"height_above_the_bottom_cation_plane_A": 17.67, "its_nearest_atoms_before_A": "Zr 1.98; Hf 2.08; O 2.47; O 2.56; Zr 2.60; O 2.63; Zr 2.63; O 2.91", "and_after_A": "Zr 1.91; O 1.99; Hf 2.16; O 2.28; Zr 2.60; O 2.64; Si 2.70; Zr 2.76"}, "the_moved_or_added_atom": {"height_above_the_bottom_cation_plane_A": 21.78, "its_nearest_atoms_A": "Si 1.77; Si 1.83; Mo 2.09; Mo 2.12; Si 2.56; Si 2.77; Si 2.79; Si 2.93", "Bader_charge_e": -1.58, "depth_past_the_electrode's_first_plane_of_metal_A": 2.06}, "electrons_that_the_electrode's_own_atoms_gain_at_the_bottom_and_top_by_Bader": [0.12, -1.09], "cation_planes_from_the_bottom": {"height_A": [0.0, 2.51, 5.04, 7.57, 10.09, 12.61, 15.12, 17.55], "cations'_offset_above_their_layer's_anions_A": [null, 0.29, 0.3, 0.31, 0.31, 0.32, 0.32, null], "that_offset_in_the_bulk_A": [0.29, 0.29, 0.29, 0.29, 0.29, 0.29, 0.29, 0.29], "states_at_the_Fermi_level_per_eV_and_cation": [0.089, 0.0038, 0.00028, 2.7e-05, 2.4e-05, 0.00031, 0.0057, 0.044], "cations'_mean_Bader_charge_e": [2.54, 2.67, 2.67, 2.67, 2.67, 2.67, 2.66, 2.26], "that_offset_without_the_defect_A": [null, 0.32, 0.33, 0.33, 0.33, 0.34, 0.35, null], "the_defect's_shift_of_the_bands_against_the_Fermi_level_eV": [-0.12, -0.24, -0.34, -0.44, -0.53, -0.61, -0.65, -0.35]}}, "r²SCAN+rVV10_structure": {"formula": "O64Zr16Hf16Si30Mo15", "cell_A": [[5.247, 5.035, 0.0], [-5.244, 5.035, 0.0], [0.944, 2.443, 32.853]], "only_these_atoms_are_printed": "those within 4.5 Å of the defect", "the_emptied_site_x_y_z_A": [2.02, 2.0, 17.67], "atoms_x_y_z_A": "O -1.35 8.53 13.86; O 1.21 3.94 13.91; Zr 2.39 2.56 14.99; Hf -0.22 9.81 15.18; Hf -0.26 4.86 15.19; O -2.16 5.66 15.20; O 0.67 6.61 15.51; O 3.28 5.72 15.75; O 0.89 1.33 16.17; O -1.33 8.33 16.36; O -1.43 3.38 16.45; O 1.22 3.75 16.45; O 1.25 8.82 16.49; Zr -2.73 5.23 17.29; O -0.75 5.60 17.31; Hf 0.16 7.34 17.54; Hf -0.08 2.50 17.66; Zr 2.72 4.51 17.70; O 4.60 5.50 18.07; O 1.92 6.41 18.16; Si -1.48 7.71 19.61; Si -2.53 4.11 19.63; Si 0.90 3.76 19.74; Si -0.37 0.35 19.75; Si 1.95 6.52 19.88; Mo -3.64 6.56 20.62; Mo -1.26 2.52 21.08; Mo 2.96 4.47 21.10; Mo 0.78 8.51 21.10; Mo -0.03 5.54 21.13; O -1.99 6.03 21.78; Si 0.87 3.46 22.32; Si -0.16 0.48 22.35; Si -2.35 4.40 22.38; Si 1.93 6.52 22.40; Si -1.22 7.57 22.40; Si -1.23 2.49 23.68; Si 2.93 4.51 23.70; Si 0.84 8.53 23.70; Si -0.09 5.47 23.72; Si -3.46 6.55 23.80; Mo -2.30 4.52 24.93; Mo -1.26 7.51 24.96"}, "run_times": ["r²SCAN+rVV10 relaxation of the film's bulk crystal in VASP (12 atoms): 974 s on 32 vCPUs (AMD EPYC).", "r²SCAN+rVV10, PBEsol, LDA, RPBE, TASK band edges of the film's bulk crystal in VASP (12 atoms): 110 s on 32 vCPUs (AMD EPYC).", "HSE06 band edges of the film's bulk crystal in VASP (12 atoms): 2,856 s on 32 vCPUs (AMD EPYC).", "r²SCAN+rVV10 Berry phases and PBEsol optical permittivity of the film's bulk crystal in VASP (12 atoms): 1,084 s on 32 vCPUs (AMD EPYC).", "r²SCAN+rVV10 relaxation of an electrode's bulk crystal in VASP (6 atoms): 698 s on 16 vCPUs (AMD EPYC).", "search for an interface's structure with the learned potential PET-MAD, 2 runs (93 atoms): 440 to 482 s each on 32 vCPUs (AMD EPYC).", "first relaxation of a capacitor with the learned potential PET-MAD, 8 runs (117 to 141 atoms): 17 to 98 s each on 8 vCPUs (AMD EPYC, Intel Xeon).", "r²SCAN+rVV10 relaxation of a capacitor in VASP, with steps from PET-MAD, 15 runs (117 to 141 atoms): 1,327 to 4,963 s each on 32 vCPUs (AMD EPYC, Intel Xeon).", "search for a defect's site with the learned potential PET-MAD, 3 runs (141 atoms): 255 to 341 s each on 32 vCPUs (AMD EPYC).", "r²SCAN+rVV10 single point of a capacitor in VASP, with Bader charges by critic2, 2 runs (141 atoms): 821 to 1,027 s each on 32 vCPUs (AMD EPYC, Intel Xeon).", "PBEsol, LDA, RPBE single points of a capacitor in VASP, 2 runs (141 atoms): 1,352 to 1,742 s each on 32 vCPUs (AMD EPYC).", "PBEsol single point of a capacitor in VASP, 2 runs (141 atoms): 937 to 976 s each on 32 vCPUs (AMD EPYC).", "r²SCAN+rVV10 single point of a capacitor with spin in VASP, 2 runs (141 atoms): 3,427 to 3,448 s each on 32 vCPUs (AMD EPYC).", "TASK single point of a capacitor in VASP (141 atoms): 970 s on 32 vCPUs (AMD EPYC).", "r²SCAN+rVV10 band edges and Berry phase of a crystal that repeats the film's middle in VASP (12 atoms): 82 s on 32 vCPUs (AMD EPYC)."]}